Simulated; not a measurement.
{"formula": "Rb4As2O7", "space_group": "C2", "property": "effective masses", "method": {"name": "r²SCAN without spin–orbit coupling or phonons, as the bare bands' conductivity masses, averaged over each edge's carriers at 300 K", "program": "The DFT code and BoltzTraP2 26.3.1", "known_error": "We have no test on bands as narrow as its holes', whose masses depend strongly on the functional, and whose real carriers often hop as small polarons, while in our tests the electrons' masses of 12 semiconductors were 8% off HSE06's."}, "notes": ["A carrier's mass is the harmonic mean over directions.", "The distance to the next band is the least at one k-point, among the states within 0.1 eV of the edge.", "A density-of-states mass gives the effective density of states at 300 K, and can lie under the conductivity mass where a band isn't parabolic.", "Coordinates of k are in the reciprocal axes of the conventional cell.", "The remaining notes are on the crystal's structure and ground state.", "The gap in r²SCAN is typically 20 to 30% too narrow, by our tests."], "values": {"electron_mass_mₑ": 0.49, "electron_masses_by_direction_mₑ": {"at 8° from [101]": 0.45, "at 12° from [10−1]": 0.51, "along b": 0.53}, "electron_density_of_states_mass_mₑ": 0.48, "effective_density_of_conduction_states_at_300_K_per_cm3": 8.5e+18, "conduction_bottom_at": "Γ", "distance_to_the_next_conduction_band_eV": 2.42, "hole_mass_mₑ": 15, "hole_masses_by_direction_mₑ": {"along [10−1]": 9.0, "along b": 16, "at 21° from [101]": 48}, "hole_density_of_states_mass_mₑ": 14, "effective_density_of_valence_states_at_300_K_per_cm3": 1.3e+21, "valence_top_at": "zone-boundary point k = (0, 0, 0.5)", "distance_to_the_next_valence_band_eV": 0.01}, "structure": {"cell": {"a": 10.443, "b": 6.607, "c": 7.419, "beta": 104.62}, "sites": [["Rb", "2a", 0, 0, 0], ["Rb", "2b", 0, 0.9984, 0.5], ["Rb", "4c", 0.1773, 0.4818, 0.7086], ["As", "4c", 0.1293, 0.4981, 0.1993], ["O", "2a", 0, 0.4252, 0], ["O", "4c", 0.0747, 0.7028, 0.2897], ["O", "4c", 0.133, 0.2916, 0.3317], ["O", "4c", 0.2332, 0.041, 0.8699]], "relaxed_in": "r²SCAN", "starting_structure": "a guess, made by putting other elements into another crystal's structure, and relaxing or resizing it with learned potentials"}, "ground_state": {"method": "r²SCAN", "program": "dft", "energy_above_hull_meV_per_atom": 0, "magnetic_order": "none"}, "notes_on_the_results": {"notes": ["The remaining notes are on the crystal's structure and ground state.", "The crystal's relaxation began in space group P1 with 13 atoms in the primitive cell, and ended within 0.03 Å of the higher symmetry of space group C2."]}, "run_times": {"this_property": ["r²SCAN single point with band energies, 5 runs (13 atoms, 48 k-points): from 13 s to 42 s (both of those: bands at 320 k-points) on 16 vCPUs, summing to 2.0 min.", "BoltzTraP2, band interpolation and Boltzmann transport (13 atoms, 6 bands, 616 irreducible k-points): 11 s on 4 vCPUs (AMD EPYC).", "Together these used 33 vCPU-minutes."]}}